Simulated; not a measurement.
{"property": "local vibrational modes of a defect", "host": "polar orthorhombic HfO₂", "formula": "HfO2", "defect": "Al on a site of Hf paired with Si on a site of Hf", "symbol": "Al_Hf–Si_Hf", "charge": "-3", "space_group_of_the_host": "Pca2_1", "series": ["Local modes of Si on a site of Hf paired with another defect, in polar orthorhombic HfO₂", "Local modes of Al_Hf–Si_Hf in polar orthorhombic HfO₂, by charge", "Local modes of Al_Hf–Si_Hf(-3) across hosts"], "method": "Every value is calculated by DFT, and not measured, in the plane-wave PAW program VASP 6.6.1, and is in the meta-GGA r²SCAN unless it's under another method's name. The cell has 96 sites, on the lattice of r²SCAN in our DFT code, with one mean-value k-point, a cutoff of 500 eV and the PAW files Al, Hf_sv_GW, O_GW_new and Si. Its charge has a uniform background, and its forces no correction for that. Each run began with a rough one in PBEsol, from neutral atoms, whose mismatch in charge can set off a BRMIX warning there. The form and spin that it starts from were the lowest at this charge in HSE06, in a search of many sites, shapes and spins in our DFT code, on an earlier build, in which this charge is stable for some Fermi levels. That leaves out states whose carrier spreads into the host's bands. Such a search misses a lower form in about 4% of cases. r²SCAN relaxed that start, and moved each light atom (Si#1 and Al#2) by ±0.02 Å along three axes. The other force constants began as the perfect supercell's in r²SCAN, with guessed springs for new bonds. Those that a local mode needs were then calculated, by further moves along it, until at least 95% of it lay along calculated moves. That analysis is by our own code. To compare methods, the screened hybrid HSE06 and the GGAs PBEsol and RPBE were each set to relax the defect in that cell, and to move it there along the highest of those modes, up to three (only the highest of a degenerate set), allowing for a small change in their shape. All keep that one lattice. Each method's own would change its values. There is no dispersion term, spin–orbit coupling, temperature or zero-point expansion of the lattice.", "lab_check": "For modes of heavier atoms, r²SCAN passed a check against 45 measured lines in semiconductors, with none in an oxide. It found no mode for one. Its harmonic values of the rest were 2.0% off on average and 9% at worst, and its changes between defects in one host were 8% off, with the right sign in 269 of the 270 that were over 3%. HSE06 was about 2% off, and PBEsol and RPBE 3 to 4% too low. Over both H and heavier atoms, 45 isotope shifts were 4.6% off. Most of the measured lines were read in abstracts, reviews and tables, and no mode in a gap of the host's bands was among them.", "known_error": "In 95 defects in oxides, nitrides and other crystals with wide gaps, a cell of about twice this size changed local modes by 0.5% on average and 2.6% at most, but for one that relaxed otherwise. A 2×2×2 k-mesh changed those of about 120 defects by 0.2% on average and 3% at most. Harder PAW files at 950 eV changed 115 defects' modes by 0.5% on average and 7% at most. Moving every atom changed three defects' by at most 0.2%. A mode near a band's edge can count as local in one cell and not in another, and one can be missed if it's weakly localised, above all in a gap, or if it lies mostly on a displaced neighbour. Under 1,000 cm⁻¹ HSE06's values, which come from its forces, are now and then rough. ", "definitions": "A local mode here lies outside the perfect crystal's phonon bands (over 1% above their top, or in a gap and 2.5% clear of them), and has at least 30% of its kinetic energy on the light atoms and their neighbours. The defect's other atoms may have modes of their own, which are given apart, and only where they were calculated and lie over 2% above the bands. The point group is that of the atoms within about 3 Å of the defect, to 0.05 Å. Modes that it makes degenerate are given as one, at their mean, since the cell's shape and its k-points can split them, and can lower the point group too. Wavenumbers are harmonic unless they're called anharmonic, and are for each element's commonest isotope. Whether a mode shows in infrared absorption or Raman scattering isn't calculated. A light atom's force constants and own wavenumbers are with every other atom held, along its three principal axes, and aren't lines of a spectrum. Its quartiles are those of the wavenumbers among which its kinetic energy along that axis is shared once all atoms move. Inside the host's bands these are rough, since they rest mostly on the perfect crystal's force constants, and are no sharp lines. A small v is a vacancy.", "structure_in_r²SCAN": {"shape": "One Si lies 0.93 Å from a 7-fold site of Hf, with 3 O at 1.68 to 1.73 Å and 1 Hf at 2.73 Å. One Al lies 0.38 Å from a 7-fold site of Hf, with 6 O at 1.81 to 2.01 Å. Those two atoms are 3.16 Å apart.", "point_group": "C1", "atoms_Å": {"Si#1": "0.000 0.000 0.000", "Al#2": "2.462 -1.949 0.379", "O#3": "-1.219 -1.055 -0.468", "O#4": "1.394 -0.823 -0.549", "O#5": "0.124 -0.253 1.706", "O#6": "3.460 -3.182 1.427", "O#7": "2.728 -0.874 1.955", "O#8": "3.962 -0.965 -0.438", "O#9": "3.073 -3.191 -1.033", "O#10": "0.921 -2.895 1.263", "Hf#11": "1.551 0.752 -2.114"}, "largest_force_left_eV/Å": 0.006}, "electrons_in_r²SCAN": {"net_spin_μB": 0, "least_gap_within_one_spin_at_the_k_point_eV": 2.28, "energies_of_other_net_spins_above_it_unrelaxed_eV": {"2 μB": 2.08}}, "top_of_the_host's_phonon_bands_in_r²SCAN": "786 cm⁻¹, from the force constants of a perfect cell of 144 sites. Those lack the long-range field of the longest longitudinal optical waves, which may lie higher, or in a gap. Without that field a gap among the optical bands can also close, and a mode in it then isn't listed.", "local_modes": [{"r²SCAN_wavenumber_cm⁻¹": 853, "degeneracy": 1, "lies": "8% above the host's phonon bands", "motion": "It mainly stretches O#3–Si#1.", "shares_of_its_kinetic_energy": {"O#3": 0.61, "Si#1": 0.18, "O#4": 0.03}, "moves_for_a_longest_of_1": {"Si#1": "0.28 0.30 0.05", "Al#2": "-0.05 0.06 -0.04", "O#3": "-0.75 -0.63 -0.19", "O#4": "0.19 -0.14 0.03", "O#5": "-0.02 -0.07 0.11"}, "changes_of_bonds_with_those_moves": {"Si#1–O#3": 1.4, "Si#1–O#4": 0.15, "Si#1–Hf#11": -0.21, "Al#2–O#4": -0.3}, "isotopes_in_r²SCAN": [{"change": "³⁰Si in place of ²⁸Si at Si#1", "wavenumber_cm⁻¹": 848, "shift_cm⁻¹": -4.9}, {"change": "¹⁸O in place of ¹⁶O at O#3", "wavenumber_cm⁻¹": 827, "shift_cm⁻¹": -26.1}], "by_method_cm⁻¹": {"r²SCAN": 853, "HSE06": 863, "PBEsol": 806, "RPBE": 814, "r²SCAN on a shifted 2×2×2 k-mesh": 854}, "methods'_range_as_%_of_their_mean": 6.8}, {"r²SCAN_wavenumber_cm⁻¹": 819, "degeneracy": 1, "lies": "4% above the host's phonon bands, but so near them that the longest longitudinal optical waves, which the cell lacks, may reach it", "shares_of_its_kinetic_energy": {"O#4": 0.62, "Si#1": 0.14, "O#8": 0.05, "Al#2": 0.03}, "moves_for_a_longest_of_1": {"Si#1": "-0.33 0.13 0.02", "Al#2": "-0.10 0.11 -0.08", "O#3": "0.13 0.09 0.05", "O#4": "0.77 -0.63 0.11", "O#5": "0.04 -0.05 0.07", "O#7": "0.02 -0.09 -0.09", "O#8": "-0.21 -0.18 -0.03", "O#9": "0.01 0.11 0.08", "O#10": "0.05 0.05 -0.04"}, "changes_of_bonds_with_those_moves": {"Si#1–O#3": -0.32, "Si#1–O#4": 1.24, "Si#1–Hf#11": 0.17, "Al#2–O#4": -1.08, "Al#2–O#6": 0.14, "Al#2–O#7": -0.1, "Al#2–O#8": -0.25}, "isotopes_in_r²SCAN": [{"change": "³⁰Si in place of ²⁸Si at Si#1", "wavenumber_cm⁻¹": 815, "shift_cm⁻¹": -3.8}, {"change": "¹⁸O in place of ¹⁶O at O#4", "no_value": "It then mixes with other modes, or no longer counts as local."}], "by_method_cm⁻¹": {"r²SCAN": 819, "HSE06": 830, "PBEsol": 769, "RPBE": 774, "r²SCAN on a shifted 2×2×2 k-mesh": 820}, "methods'_range_as_%_of_their_mean": 7.7}], "light_atoms_in_r²SCAN": [{"atom": "Si#1", "neighbours_Å": {"O#3": 1.679, "O#4": 1.709, "O#5": 1.729, "Hf#11": 2.728}, "principal_axes": [{"axis": "0.79 0.58 -0.20", "force_constant_eV/Å²": 30.5, "own_wavenumber_cm⁻¹": 544, "quartiles_cm⁻¹": [360, 440, 670]}, {"axis": "0.20 0.06 0.98", "force_constant_eV/Å²": 25.5, "own_wavenumber_cm⁻¹": 497, "quartiles_cm⁻¹": [310, 430, 640]}, {"axis": "0.58 -0.81 -0.07", "force_constant_eV/Å²": 18.7, "own_wavenumber_cm⁻¹": 427, "quartiles_cm⁻¹": [180, 290, 500]}]}, {"atom": "Al#2", "neighbours_Å": {"O#4": 1.809, "O#6": 1.901, "O#7": 1.926, "O#8": 1.971, "O#9": 1.978, "O#10": 2.013}, "principal_axes": [{"axis": "-0.59 0.59 -0.55", "force_constant_eV/Å²": 26.7, "own_wavenumber_cm⁻¹": 518, "quartiles_cm⁻¹": [380, 520, 600]}, {"axis": "-0.11 0.62 0.78", "force_constant_eV/Å²": 13.5, "own_wavenumber_cm⁻¹": 369, "quartiles_cm⁻¹": [320, 350, 390]}, {"axis": "0.80 0.52 -0.30", "force_constant_eV/Å²": 10.6, "own_wavenumber_cm⁻¹": 327, "quartiles_cm⁻¹": [270, 310, 340]}]}], "bonds_by_method_Å": {"mean from Si#1 to O#3, O#4 and O#5": {"r²SCAN": 1.706, "HSE06": 1.7, "PBEsol": 1.732, "RPBE": 1.737, "r²SCAN on a shifted 2×2×2 k-mesh": 1.706}, "Al#2–O#4": {"r²SCAN": 1.809, "HSE06": 1.805, "PBEsol": 1.829, "RPBE": 1.825, "r²SCAN on a shifted 2×2×2 k-mesh": 1.808}}, "host_crystal": {"primitive_cell_Å": ["0.0000 5.0301 0.0000", "0.0000 0.0000 5.0588", "5.2461 0.0000 0.0000"], "supercell_matrices": {"96 sites": [[0, 0, 2], [1, 2, 0], [-2, 0, 1]]}}, "run_times": ["r²SCAN relaxation, force constants and local modes, in VASP, in the small cell (96 atoms): 2,966 s on 32 vCPUs (AMD EPYC).", "HSE06 relaxation and displacements, in VASP, in the small cell (96 atoms): 7,904 s on 32 vCPUs (Intel Xeon).", "PBEsol relaxation and displacements, in VASP, in the small cell (96 atoms): 1,335 s on 16 vCPUs (Intel Xeon).", "RPBE relaxation and displacements, in VASP, in the small cell (96 atoms): 1,537 s on 16 vCPUs (Intel Xeon).", "r²SCAN relaxation and displacements, in VASP, in the small cell, on a 2×2×2 k-mesh (96 atoms): 2,031 s on 32 vCPUs (AMD EPYC).", "r²SCAN single point at another spin, in VASP, in the small cell (96 atoms): 205 s on 32 vCPUs (AMD EPYC)."]}